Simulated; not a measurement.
{"material": "F-43m CdSe(110) on Pbcn AlTaO₄(010)", "family": "junctions of semiconductors and insulators", "design": {"substrate": "AlTaO4", "film": "CdSe F-43m", "fit": 1}, "method": "One abrupt interface between two stoichiometric slabs in vacuum, at 0 K, with the film strained to the substrate. Indices are on the axes of each space group's standard setting. Each crystal was relaxed beforehand in r²SCAN+rVV10 in VASP. The learned potential PET-MAD ranked its faces and endings, and with D3 chose the arrangement, and but for magnetic metals and some other magnets set the film's thinning and inner displacements and each slab's far face, which DFT holds as they are. r²SCAN+rVV10 in our DFT code (PAW, 480 eV, dipole correction) relaxed up to 6 Å on each side of the interface, and the same atoms of each slab alone, for up to three pairs of endings. The values are those of the pair with the highest work of separation less the cost of its two cuts, which is the potential's. Band edges are those of the unstrained bulk crystals in HSE06, plus any spin–orbit shift from r²SCAN in VASP, lined up by the atoms' potentials in each slab's middle, and followed to the interface along any field there.", "check_against_measurements": {"summary": "The valence offsets were compared with published measurements on 103 pairs, whatever face was measured, and the conduction offsets on 40, many of them derived from measured gaps. They were 0.91 and 0.93 eV off (root mean square). Half of the valence offsets were within 0.38 eV, but 19 missed by over 1 eV, and the worst by 3.9 eV. Sorted afterwards, those with a face that is said to be made neutral by a partly filled plane, or with a warning of a field, did no better than predicting no change, and those with a gap of over 6 eV were about 1.2 eV off. The work and the dipole are unchecked. About a fifth of the library was added after this comparison: most of its magnets, ordered alloys and semimetals, every crystal of over 24 atoms, and those with Pr, Nd or a noble gas.", "properties": {"valence offset": {"bar": "missed, with a mean error in a change of 0.92 eV, against a bar of 0.35 and 1.76 for predicting no change", "least_change_taken_as_resolved": "0.95 eV"}, "conduction offset": {"bar": "missed, with a mean error in a change of 0.70 eV, against a bar of 0.35 and 1.42 for predicting no change", "least_change_taken_as_resolved": "0.95 eV"}}}, "known_limit": "Our DFT code often warns that a k-mesh, which is shifted off Γ, lacks the crystal's symmetry. For 107 bulk crystals with that warning, the HSE06 gaps were within 0.1 eV of VASP's. Its effect on the slabs is untested.", "warnings": ["Nothing tests whether the two crystals would react, or whether this interface could be grown. Other faces, endings or oxygen contents can give very different values."], "substrate": {"formula": "AlTaO4", "space_group": "Pbcn", "lattice_lengths_A": [4.462, 11.259, 4.749], "face": "(010)", "cells_in_the_ending": 1, "outer_planes_before_relaxing": "AlO₂, TaO₂ at 1.4 Å, TaO₂ at 2.9 Å", "hse06_gap_eV": 4.98, "r2scan_rvv10_gap_without_spin_orbit_coupling_eV": 3.94, "spin_orbit_coupling_included": true, "bare_ionisation_energy_eV": 7.74, "bare_electron_affinity_eV": 2.76}, "film": {"formula": "CdSe", "space_group": "F-43m", "lattice_lengths_A": [6.111, 6.111, 6.111], "face": "(110)", "cells_in_the_ending": 1, "outer_planes_before_relaxing": "CdSe, CdSe at 2.2 Å", "note": "The lattice lengths are the unstrained crystal's, and the bare levels the strained film's.", "hse06_gap_eV": 1.39, "r2scan_rvv10_gap_without_spin_orbit_coupling_eV": 1.01, "spin_orbit_coupling_included": true, "bare_ionisation_energy_eV": 6.18, "bare_electron_affinity_eV": 4.79}, "fit": "3 cells of CdSe(110) on 4 of AlTaO₄(010), with [1-10] along [100], in 84.8 Å² and 258 atoms; the film is strained by +3.6% and +3.3% in the plane and −3.2% along its normal", "values": {"valence_offset_eV": 1.68, "conduction_offset_eV": -1.91, "work_of_separation_J_per_m2": 0.57, "shortest_distance_across_A": 2.3, "interface_dipole_eV": 0.12, "alignment": "straddling (type I), with the lower conduction edge in CdSe and the higher valence edge in CdSe"}, "standard_errors": {}, "definitions": {"valence_offset_eV": "The film's valence edge less the substrate's.", "conduction_offset_eV": "The film's conduction edge less the substrate's.", "work_of_separation_J_per_m2": "The energy to part the interface into two relaxed slabs, with the film still strained.", "shortest_distance_across_A": "The shortest distance between an atom of the substrate and one of the film.", "interface_dipole_eV": "How far joining raises the film's levels against the substrate's, from where a common vacuum level puts them."}, "search": ["the learned potential PET-MAD, with D3's dispersion, relaxed 32 placings, and has a work of separation of 0.63 J/m² for this one", "AlTaO₄ ends, before relaxing and in one cell of its face, in AlO₂, TaO₂ at 1.4 Å, TaO₂ at 2.9 Å", "CdSe ends, before relaxing and in one cell of its face, in CdSe, CdSe at 2.2 Å"], "other_endings": [], "bonding": "shortest distance across 2.30 Å (Cd–O, the film's atom first); contacts within 1.17 times their covalent radii and 0.7 Å of both atoms' shortest: Cd–O 2.4 per nm² at 2.30–2.31 Å, Se–Al 3.5 per nm² at 2.50–2.65 Å", "structure": {"cell_A": [[4.462, 0.0, 0.0], [0.0, 18.995, 0.0], [0.0, 0.0, 57.6]], "symbols": "O O Al Ta O O O O Ta Al O O O O Al Ta O O O O Ta Al O O O O Al Ta O O O O Ta Al O O O O Al Ta O O O O Ta Al O O O O Al Ta O O O O Ta Al O O O O Al Ta O O O O Ta Al O O O O Al Ta O O O O Ta Al O O O O Al Ta O O O O Ta Al O O O O Al Ta O O O O Ta Al O O O O Al Ta O O O O Ta Al O O O O Al Ta O O O O Ta Al O O O O Al Ta O O O O Ta Al O O O O Al Ta O O O O Ta Al O O O O Al Ta O O O O Ta Al O O O O Al Ta O O O O Ta Al O O O O Al Ta O O O O Ta Al O O Cd Se Cd Se Cd Se Cd Se Cd Se Cd Se Cd Se Cd Se Cd Se Cd Se Cd Se Cd Se Cd Se Cd Se Cd Se Cd Se Cd Se Cd Se Cd Se Cd Se Cd Se Cd Se Cd Se Cd Se Cd Se Cd Se Cd Se Cd Se Cd Se Cd Se Cd Se Cd Se Cd Se", "substrate_atoms": 192, "positions_from_the_learned_potential_A": [[1.18, 4.62, 6.61], [3.28, 2.5, 6.61], [0.0, 1.19, 6.97], [2.23, 3.56, 7.79], [0.96, 2.09, 8.15], [3.5, 0.29, 8.15], [1.24, 4.4, 9.53], [3.22, 2.72, 9.53], [4.46, 1.19, 9.83], [2.23, 3.56, 10.9], [1.19, 2.02, 11.04], [3.27, 0.36, 11.04], [3.27, 2.74, 12.31], [1.19, 4.39, 12.31], [2.23, 1.19, 12.4], [0.0, 3.56, 13.57], [3.24, 0.39, 13.78], [1.22, 1.99, 13.78], [3.45, 2.76, 15.19], [1.01, 4.36, 15.19], [2.23, 1.19, 15.41], [0.0, 3.56, 16.57], [3.42, 0.36, 16.66], [1.04, 2.01, 16.66], [1.04, 4.39, 17.94], [3.42, 2.74, 17.94], [0.0, 1.19, 18.03], [2.23, 3.56, 19.2], [1.01, 1.99, 19.41], [3.45, 0.39, 19.41], [1.22, 4.36, 20.82], [3.24, 2.76, 20.82], [0.0, 1.19, 21.04], [2.23, 3.56, 22.2], [1.19, 2.01, 22.29], [3.27, 0.36, 22.29], [3.27, 2.75, 23.61], [1.18, 4.38, 23.61], [2.24, 1.19, 23.7], [4.45, 3.56, 24.86], [3.23, 0.34, 25.08], [1.24, 2.01, 25.09], [3.52, 2.68, 26.54], [0.91, 4.47, 26.53], [2.23, 1.16, 26.77], [0.01, 3.56, 27.81], [3.2, 0.07, 28.07], [1.2, 2.15, 27.94], [1.18, 9.37, 6.61], [3.28, 7.25, 6.61], [0.0, 5.94, 6.97], [2.23, 8.31, 7.79], [0.96, 6.83, 8.15], [3.5, 5.04, 8.15], [1.24, 9.15, 9.53], [3.22, 7.47, 9.53], [4.46, 5.94, 9.83], [2.23, 8.31, 10.9], [1.19, 6.77, 11.04], [3.27, 5.1, 11.04], [3.27, 7.49, 12.31], [1.19, 9.13, 12.31], [2.23, 5.94, 12.4], [0.0, 8.31, 13.57], [3.24, 5.14, 13.78], [1.22, 6.74, 13.78], [3.45, 7.51, 15.19], [1.01, 9.11, 15.19], [2.23, 5.94, 15.41], [0.0, 8.31, 16.57], [3.42, 5.11, 16.66], [1.04, 6.76, 16.66], [1.04, 9.13, 17.94], [3.42, 7.49, 17.94], [0.0, 5.94, 18.03], [2.23, 8.31, 19.2], [1.01, 6.74, 19.41], [3.45, 5.14, 19.41], [1.22, 9.11, 20.82], [3.24, 7.51, 20.82], [0.0, 5.94, 21.04], [2.23, 8.31, 22.2], [1.19, 6.76, 22.29], [3.27, 5.11, 22.29], [3.26, 7.49, 23.59], [1.17, 9.13, 23.58], [2.23, 5.92, 23.69], [4.43, 8.32, 24.82], [3.2, 5.13, 25.08], [1.22, 6.79, 25.07], [3.51, 7.48, 26.53], [0.89, 9.26, 26.47], [2.17, 6.01, 26.75], [0.02, 8.41, 27.8], [3.18, 4.96, 27.96], [1.18, 7.0, 28.03], [1.18, 14.12, 6.61], [3.28, 12.0, 6.61], [0.0, 10.69, 6.97], [2.23, 13.06, 7.79], [0.96, 11.58, 8.15], [3.5, 9.79, 8.15], [1.24, 13.9, 9.53], [3.22, 12.22, 9.53], [4.46, 10.68, 9.83], [2.23, 13.06, 10.9], [1.19, 11.52, 11.04], [3.27, 9.85, 11.04], [3.27, 12.24, 12.31], [1.19, 13.88, 12.31], [2.23, 10.68, 12.4], [0.0, 13.06, 13.57], [3.24, 9.88, 13.78], [1.22, 11.48, 13.78], [3.45, 12.26, 15.19], [1.01, 13.86, 15.19], [2.23, 10.68, 15.41], [0.0, 13.06, 16.57], [3.42, 9.86, 16.66], [1.04, 11.51, 16.66], [1.04, 13.88, 17.94], [3.42, 12.24, 17.94], [0.0, 10.68, 18.03], [2.23, 13.06, 19.2], [1.01, 11.48, 19.41], [3.45, 9.88, 19.41], [1.22, 13.86, 20.82], [3.24, 12.26, 20.82], [0.0, 10.68, 21.04], [2.23, 13.06, 22.2], [1.19, 11.51, 22.29], [3.27, 9.86, 22.29], [3.27, 12.22, 23.54], [1.21, 13.9, 23.54], [2.22, 10.67, 23.65], [0.0, 13.08, 24.72], [3.18, 9.87, 25.05], [1.22, 11.52, 25.0], [3.53, 12.18, 26.41], [1.02, 13.91, 26.37], [2.18, 10.75, 26.66], [0.05, 13.08, 27.58], [3.14, 9.71, 27.86], [1.24, 11.82, 28.03], [1.18, 18.87, 6.61], [3.28, 16.75, 6.61], [0.0, 15.43, 6.97], [2.23, 17.81, 7.79], [0.96, 16.33, 8.15], [3.5, 14.54, 8.15], [1.24, 18.65, 9.53], [3.22, 16.97, 9.53], [4.46, 15.43, 9.83], [2.23, 17.81, 10.9], [1.19, 16.26, 11.04], [3.27, 14.6, 11.04], [3.27, 16.98, 12.31], [1.19, 18.63, 12.31], [2.23, 15.43, 12.4], [0.0, 17.81, 13.57], [3.24, 14.63, 13.78], [1.22, 16.23, 13.78], [3.45, 17.01, 15.19], [1.01, 18.61, 15.19], [2.23, 15.43, 15.41], [0.0, 17.81, 16.57], [3.42, 14.61, 16.66], [1.04, 16.26, 16.66], [1.04, 18.63, 17.94], [3.42, 16.98, 17.94], [0.0, 15.43, 18.03], [2.23, 17.81, 19.2], [1.01, 16.23, 19.41], [3.45, 14.63, 19.41], [1.22, 18.61, 20.82], [3.24, 17.01, 20.82], [0.0, 15.43, 21.04], [2.23, 17.81, 22.2], [1.19, 16.26, 22.29], [3.27, 14.61, 22.29], [3.3, 16.99, 23.58], [1.2, 18.63, 23.59], [2.24, 15.46, 23.67], [0.03, 17.79, 24.83], [3.27, 14.6, 25.0], [1.28, 16.26, 25.05], [3.57, 16.87, 26.47], [0.92, 18.66, 26.54], [2.33, 15.37, 26.74], [0.0, 17.69, 27.79], [3.35, 14.33, 28.01], [1.31, 16.39, 27.86], [2.5, 11.19, 50.31], [0.27, 10.02, 50.99], [0.27, 8.47, 48.87], [2.5, 6.97, 48.75], [2.49, 11.64, 46.63], [0.26, 10.13, 46.71], [0.26, 8.51, 44.59], [2.49, 7.0, 44.59], [2.49, 11.68, 42.5], [0.26, 10.16, 42.5], [0.26, 8.51, 40.41], [2.49, 7.0, 40.41], [2.49, 11.68, 38.31], [0.26, 10.16, 38.31], [0.26, 8.51, 36.22], [2.49, 7.0, 36.22], [2.48, 11.84, 33.97], [0.25, 10.29, 34.2], [0.29, 8.36, 32.41], [2.52, 6.96, 32.2], [2.5, 11.0, 30.03], [0.3, 9.57, 30.13], [2.5, 4.86, 50.31], [0.27, 3.69, 50.99], [0.27, 2.14, 48.87], [2.5, 0.63, 48.75], [2.49, 5.31, 46.63], [0.26, 3.8, 46.71], [0.26, 2.18, 44.59], [2.49, 0.67, 44.59], [2.49, 5.34, 42.5], [0.26, 3.83, 42.5], [0.26, 2.18, 40.41], [2.49, 0.67, 40.41], [2.49, 5.34, 38.31], [0.26, 3.83, 38.31], [0.26, 2.18, 36.22], [2.49, 0.67, 36.22], [2.46, 5.29, 34.21], [0.23, 3.9, 34.26], [0.22, 2.27, 32.19], [2.44, 0.89, 32.31], [2.48, 5.39, 30.1], [0.27, 3.99, 30.24], [2.5, 17.53, 50.31], [0.27, 16.35, 50.99], [0.27, 14.81, 48.87], [2.5, 13.3, 48.75], [2.49, 17.97, 46.63], [0.26, 16.46, 46.71], [0.26, 14.84, 44.59], [2.49, 13.33, 44.59], [2.49, 18.01, 42.5], [0.26, 16.5, 42.5], [0.26, 14.84, 40.41], [2.49, 13.33, 40.41], [2.49, 18.01, 38.31], [0.26, 16.5, 38.31], [0.26, 14.84, 36.22], [2.49, 13.33, 36.22], [2.5, 17.92, 34.13], [0.27, 16.38, 34.02], [0.26, 14.87, 31.71], [2.49, 13.24, 31.64], [2.23, 18.56, 30.08], [4.45, 17.17, 30.28]], "relaxed_positions_A": [[1.18, 4.62, 6.61], [3.28, 2.5, 6.61], [0.0, 1.19, 6.97], [2.23, 3.56, 7.79], [0.96, 2.09, 8.15], [3.5, 0.29, 8.15], [1.24, 4.4, 9.53], [3.22, 2.72, 9.53], [4.46, 1.19, 9.83], [2.23, 3.56, 10.9], [1.19, 2.02, 11.04], [3.27, 0.36, 11.04], [3.27, 2.74, 12.31], [1.19, 4.39, 12.31], [2.23, 1.19, 12.4], [0.0, 3.56, 13.57], [3.24, 0.39, 13.78], [1.22, 1.99, 13.78], [3.45, 2.76, 15.19], [1.01, 4.36, 15.19], [2.23, 1.19, 15.41], [0.0, 3.56, 16.57], [3.42, 0.36, 16.66], [1.04, 2.01, 16.66], [1.04, 4.39, 17.94], [3.42, 2.74, 17.94], [0.0, 1.19, 18.03], [2.23, 3.56, 19.2], [1.01, 1.99, 19.41], [3.45, 0.39, 19.41], [1.22, 4.36, 20.82], [3.24, 2.76, 20.82], [0.0, 1.19, 21.04], [2.23, 3.56, 22.2], [1.19, 2.01, 22.29], [3.27, 0.36, 22.29], [3.27, 2.74, 23.6], [1.18, 4.38, 23.6], [2.24, 1.19, 23.71], [4.45, 3.56, 24.85], [3.23, 0.34, 25.07], [1.24, 2.0, 25.09], [3.51, 2.68, 26.53], [0.91, 4.47, 26.51], [2.23, 1.16, 26.77], [0.01, 3.56, 27.8], [3.2, 0.06, 28.07], [1.19, 2.15, 27.93], [1.18, 9.37, 6.61], [3.28, 7.25, 6.61], [0.0, 5.94, 6.97], [2.23, 8.31, 7.79], [0.96, 6.83, 8.15], [3.5, 5.04, 8.15], [1.24, 9.15, 9.53], [3.22, 7.47, 9.53], [4.46, 5.94, 9.83], [2.23, 8.31, 10.9], [1.19, 6.77, 11.04], [3.27, 5.1, 11.04], [3.27, 7.49, 12.31], [1.19, 9.13, 12.31], [2.23, 5.94, 12.4], [0.0, 8.31, 13.57], [3.24, 5.14, 13.78], [1.22, 6.74, 13.78], [3.45, 7.51, 15.19], [1.01, 9.11, 15.19], [2.23, 5.94, 15.41], [0.0, 8.31, 16.57], [3.42, 5.11, 16.66], [1.04, 6.76, 16.66], [1.04, 9.13, 17.94], [3.42, 7.49, 17.94], [0.0, 5.94, 18.03], [2.23, 8.31, 19.2], [1.01, 6.74, 19.41], [3.45, 5.14, 19.41], [1.22, 9.11, 20.82], [3.24, 7.51, 20.82], [0.0, 5.94, 21.04], [2.23, 8.31, 22.2], [1.19, 6.76, 22.29], [3.27, 5.11, 22.29], [3.26, 7.49, 23.58], [1.17, 9.13, 23.57], [2.22, 5.92, 23.7], [4.43, 8.33, 24.82], [3.21, 5.12, 25.08], [1.22, 6.78, 25.06], [3.51, 7.47, 26.51], [0.89, 9.26, 26.46], [2.17, 6.01, 26.75], [0.01, 8.41, 27.78], [3.18, 4.95, 27.96], [1.17, 7.01, 28.01], [1.18, 14.12, 6.61], [3.28, 12.0, 6.61], [0.0, 10.69, 6.97], [2.23, 13.06, 7.79], [0.96, 11.58, 8.15], [3.5, 9.79, 8.15], [1.24, 13.9, 9.53], [3.22, 12.22, 9.53], [4.46, 10.68, 9.83], [2.23, 13.06, 10.9], [1.19, 11.52, 11.04], [3.27, 9.85, 11.04], [3.27, 12.24, 12.31], [1.19, 13.88, 12.31], [2.23, 10.68, 12.4], [0.0, 13.06, 13.57], [3.24, 9.88, 13.78], [1.22, 11.48, 13.78], [3.45, 12.26, 15.19], [1.01, 13.86, 15.19], [2.23, 10.68, 15.41], [0.0, 13.06, 16.57], [3.42, 9.86, 16.66], [1.04, 11.51, 16.66], [1.04, 13.88, 17.94], [3.42, 12.24, 17.94], [0.0, 10.68, 18.03], [2.23, 13.06, 19.2], [1.01, 11.48, 19.41], [3.45, 9.88, 19.41], [1.22, 13.86, 20.82], [3.24, 12.26, 20.82], [0.0, 10.68, 21.04], [2.23, 13.06, 22.2], [1.19, 11.51, 22.29], [3.27, 9.86, 22.29], [3.27, 12.21, 23.54], [1.21, 13.9, 23.53], [2.22, 10.67, 23.66], [0.0, 13.08, 24.72], [3.19, 9.87, 25.04], [1.22, 11.51, 25.0], [3.54, 12.18, 26.4], [1.02, 13.91, 26.36], [2.18, 10.76, 26.68], [0.06, 13.08, 27.58], [3.14, 9.7, 27.85], [1.24, 11.82, 28.04], [1.18, 18.87, 6.61], [3.28, 16.75, 6.61], [0.0, 15.43, 6.97], [2.23, 17.81, 7.79], [0.96, 16.33, 8.15], [3.5, 14.54, 8.15], [1.24, 18.65, 9.53], [3.22, 16.97, 9.53], [4.46, 15.43, 9.83], [2.23, 17.81, 10.9], [1.19, 16.26, 11.04], [3.27, 14.6, 11.04], [3.27, 16.98, 12.31], [1.19, 18.63, 12.31], [2.23, 15.43, 12.4], [0.0, 17.81, 13.57], [3.24, 14.63, 13.78], [1.22, 16.23, 13.78], [3.45, 17.01, 15.19], [1.01, 18.61, 15.19], [2.23, 15.43, 15.41], [0.0, 17.81, 16.57], [3.42, 14.61, 16.66], [1.04, 16.26, 16.66], [1.04, 18.63, 17.94], [3.42, 16.98, 17.94], [0.0, 15.43, 18.03], [2.23, 17.81, 19.2], [1.01, 16.23, 19.41], [3.45, 14.63, 19.41], [1.22, 18.61, 20.82], [3.24, 17.01, 20.82], [0.0, 15.43, 21.04], [2.23, 17.81, 22.2], [1.19, 16.26, 22.29], [3.27, 14.61, 22.29], [3.3, 16.99, 23.57], [1.2, 18.64, 23.58], [2.24, 15.46, 23.68], [0.03, 17.79, 24.82], [3.27, 14.6, 25.0], [1.27, 16.26, 25.04], [3.56, 16.87, 26.46], [0.92, 18.66, 26.53], [2.33, 15.36, 26.75], [0.0, 17.69, 27.78], [3.35, 14.33, 28.01], [1.29, 16.38, 27.84], [2.5, 11.2, 50.33], [0.27, 10.03, 51.01], [0.27, 8.48, 48.89], [2.49, 6.97, 48.77], [2.49, 11.65, 46.65], [0.26, 10.13, 46.73], [0.26, 8.51, 44.61], [2.49, 7.0, 44.61], [2.49, 11.68, 42.52], [0.26, 10.17, 42.52], [0.26, 8.51, 40.43], [2.49, 7.0, 40.43], [2.49, 11.68, 38.33], [0.26, 10.17, 38.33], [0.26, 8.51, 36.24], [2.49, 7.0, 36.24], [2.48, 11.83, 34.02], [0.25, 10.3, 34.22], [0.3, 8.37, 32.44], [2.52, 6.97, 32.2], [2.5, 11.01, 30.1], [0.31, 9.59, 30.14], [2.5, 4.87, 50.33], [0.27, 3.7, 51.01], [0.27, 2.15, 48.89], [2.49, 0.64, 48.77], [2.49, 5.31, 46.65], [0.26, 3.8, 46.73], [0.26, 2.18, 44.61], [2.49, 0.67, 44.61], [2.49, 5.35, 42.52], [0.26, 3.84, 42.52], [0.26, 2.18, 40.43], [2.49, 0.67, 40.43], [2.49, 5.35, 38.33], [0.26, 3.84, 38.33], [0.26, 2.18, 36.24], [2.49, 0.67, 36.24], [2.46, 5.3, 34.23], [0.23, 3.91, 34.28], [0.2, 2.25, 32.23], [2.43, 0.89, 32.33], [2.52, 5.35, 30.14], [0.3, 3.96, 30.25], [2.5, 17.53, 50.33], [0.27, 16.36, 51.01], [0.27, 14.81, 48.89], [2.49, 13.3, 48.77], [2.49, 17.98, 46.65], [0.26, 16.46, 46.73], [0.26, 14.85, 44.61], [2.49, 13.33, 44.61], [2.49, 18.01, 42.52], [0.26, 16.5, 42.52], [0.26, 14.85, 40.43], [2.49, 13.33, 40.43], [2.49, 18.01, 38.33], [0.26, 16.5, 38.33], [0.26, 14.85, 36.24], [2.49, 13.33, 36.24], [2.5, 17.92, 34.17], [0.26, 16.38, 34.04], [0.25, 14.87, 31.74], [2.49, 13.26, 31.68], [2.25, 18.56, 30.1], [4.47, 17.17, 30.29]], "largest_force_eV_per_A": 0.045}, "run_times": ["structure search with the learned potential PET-MAD and D3 (258 atoms): 585 s on 16 vCPUs (AMD EPYC).", "r²SCAN+rVV10 potentials and edges of a bulk crystal in our DFT code, 2 runs (2 to 24 atoms): 6 to 7 s each on 16 vCPUs (AMD EPYC, Intel Xeon).", "HSE06 band edges of a bulk crystal in our DFT code (24 atoms): 12 s on 60 vCPUs (AMD EPYC).", "HSE06 band edges of a bulk crystal in our DFT code (2 atoms): 11 s on 16 vCPUs (Intel Xeon).", "r²SCAN+rVV10 relaxation of a slab in our DFT code, 3 runs (66 to 258 atoms): 115 to 2,111 s each on 16 vCPUs (AMD EPYC, Intel Xeon).", "r²SCAN+rVV10 single point of a slab in our DFT code (258 atoms): 351 s on 60 vCPUs (AMD EPYC).", "r²SCAN+rVV10 single point of a slab in our DFT code, 2 runs (66 to 192 atoms): 99 to 157 s each on 16 vCPUs (AMD EPYC, Intel Xeon)."]}